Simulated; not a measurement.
{"material": "Fm-3m MgO(100) on P-3m1 Li₂CeN₂(0001)", "family": "junctions of semiconductors and insulators", "design": {"substrate": "Li2CeN2", "film": "MgO", "fit": 1}, "method": "One abrupt interface between two stoichiometric slabs in vacuum, at 0 K, with the film strained to the substrate. Indices are on the axes of each space group's standard setting. Each crystal was relaxed beforehand in r²SCAN+rVV10 in VASP. The learned potential PET-MAD ranked its faces and endings, and with D3 chose the arrangement, and but for magnetic metals and some other magnets set the film's thinning and inner displacements and each slab's far face, which DFT holds as they are. r²SCAN+rVV10 in our DFT code (PAW, 480 eV, dipole correction) relaxed up to 6 Å on each side of the interface, and the same atoms of each slab alone, for up to three pairs of endings. The values are those of the pair with the highest work of separation less the cost of its two cuts, which is the potential's less what the bare slabs gain in DFT. Band edges are those of the unstrained bulk crystals in HSE06, plus any spin–orbit shift from r²SCAN in VASP, lined up by the atoms' potentials in each slab's middle, and followed to the interface along any field there.", "check_against_measurements": {"summary": "The valence offsets were compared with published measurements on 103 pairs, whatever face was measured, and the conduction offsets on 40, many of them derived from measured gaps. They were 0.91 and 0.93 eV off (root mean square). Half of the valence offsets were within 0.38 eV, but 19 missed by over 1 eV, and the worst by 3.9 eV. Sorted afterwards, those with a face that is said to be made neutral by a partly filled plane, or with a warning of a field, did no better than predicting no change, and those with a gap of over 6 eV were about 1.2 eV off. The work and the dipole are unchecked. About a fifth of the library was added after this comparison: most of its magnets, ordered alloys and semimetals, every crystal of over 24 atoms, and those with Pr, Nd or a noble gas.", "properties": {"valence offset": {"bar": "missed, with a mean error in a change of 0.92 eV, against a bar of 0.35 and 1.76 for predicting no change", "least_change_taken_as_resolved": "0.95 eV"}, "conduction offset": {"bar": "missed, with a mean error in a change of 0.70 eV, against a bar of 0.35 and 1.42 for predicting no change", "least_change_taken_as_resolved": "0.95 eV"}}}, "known_limit": "Our DFT code often warns that a k-mesh, which is shifted off Γ, lacks the crystal's symmetry. For 107 bulk crystals with that warning, the HSE06 gaps were within 0.1 eV of VASP's. Its effect on the slabs is untested.", "warnings": ["Nothing tests how far the two crystals would react in time, or whether this interface could be grown. Other faces, endings or oxygen contents can give very different values."], "substrate": {"formula": "Li2CeN2", "space_group": "P-3m1", "lattice_lengths_A": [3.569, 3.569, 5.428], "face": "(0001)", "cells_in_the_ending": 1, "outer_planes_before_relaxing": "Li, N at 0.9 Å, Ce at 2.1 Å", "on_the_relaxed_bare_face": "each element's outermost atom lies at a depth of 0.0 Å for Li, 0.9 Å for N and 2.1 Å for Ce", "hse06_gap_eV": 2.68, "r2scan_rvv10_gap_without_spin_orbit_coupling_eV": 1.44, "spin_orbit_coupling_included": true, "bare_ionisation_energy_eV": 3.28, "bare_electron_affinity_eV": 0.61}, "film": {"formula": "MgO", "space_group": "Fm-3m", "lattice_lengths_A": [4.185, 4.185, 4.185], "face": "(100)", "cells_in_the_ending": 1, "outer_planes_before_relaxing": "MgO, MgO at 2.1 Å", "on_the_relaxed_bare_face": "each element's outermost atom lies at a depth of 0.0 Å for O and 0.0 Å for Mg", "note": "The lattice lengths are the unstrained crystal's, and the bare levels the strained film's.", "hse06_gap_eV": 6.69, "r2scan_rvv10_gap_without_spin_orbit_coupling_eV": 5.78, "spin_orbit_coupling_included": false, "bare_ionisation_energy_eV": 6.39, "bare_electron_affinity_eV": -0.31}, "fit": "6 cells of MgO(100) on 5 of Li₂CeN₂(0001), with [01-1] along [1-100], in 55.2 Å² and 233 atoms; the film is strained by +4.5% and +0.5% in the plane and −1.1% along its normal", "values": {"valence_offset_eV": -2.19, "conduction_offset_eV": 1.83, "work_of_separation_J_per_m2": 1.1, "shortest_distance_across_A": 1.86, "interface_dipole_eV": 0.92, "alignment": "straddling (type I), with the lower conduction edge in Li₂CeN₂ and the higher valence edge in Li₂CeN₂"}, "standard_errors": {}, "definitions": {"valence_offset_eV": "The film's valence edge less the substrate's.", "conduction_offset_eV": "The film's conduction edge less the substrate's.", "work_of_separation_J_per_m2": "The energy to part the interface into two relaxed slabs, with the film still strained.", "shortest_distance_across_A": "The shortest distance between an atom of the substrate and one of the film.", "interface_dipole_eV": "How far joining raises the film's levels against the substrate's, from where a common vacuum level puts them."}, "search": ["the learned potential PET-MAD, with D3's dispersion, relaxed 32 placings, and has a work of separation of 1.32 J/m² for this one", "Li₂CeN₂ ends, before relaxing and in one cell of its face, in Li, N at 0.9 Å, Ce at 2.1 Å", "MgO ends, before relaxing and in one cell of its face, in MgO, MgO at 2.1 Å"], "other_endings": [], "bonding": "shortest distance across 1.86 Å (O–Li, the film's atom first); contacts within 1.17 times their covalent radii and 0.7 Å of both atoms' shortest: O–Li 9.1 per nm² at 1.86–1.91 Å", "structure": {"cell_A": [[0.0, 6.182, 0.0], [-8.923, -3.091, 0.0], [0.0, 0.0, 57.6]], "symbols": "Li N Ce N Li Li N Ce N Li Li N Ce N Li Li N Ce N Li Li N Ce N Li Li N Ce N Li Li N Ce N Li Li N Ce N Li Li N Ce N Li Li N Ce N Li Li N Ce N Li Li N Ce N Li Li N Ce N Li Li N Ce N Li Li N Ce N Li Li N Ce N Li Li N Ce N Li Li N Ce N Li Li N Ce N Li Li N Ce N Li Li N Ce N Li Li N Ce N Li Li N Ce N Li Li N Ce N Li Li N Ce N Li Mg O Mg O Mg O Mg O Mg O Mg O Mg O Mg O Mg O Mg O Mg O Mg O Mg O Mg O Mg O Mg O Mg O Mg O Mg O Mg O Mg O Mg O Mg O Mg O Mg O Mg O Mg O Mg O Mg O Mg O Mg O Mg O Mg O Mg O Mg O Mg O Mg O Mg O Mg O Mg O Mg O Mg O Mg O Mg O Mg O Mg O Mg O Mg O Mg O Mg O Mg O Mg O Mg O Mg O", "substrate_atoms": 125, "positions_from_the_learned_potential_A": [[-5.35, 1.03, 6.7], [-7.14, 2.06, 7.57], [-7.13, 0.0, 8.82], [-5.35, 1.03, 10.04], [-7.14, 2.06, 10.96], [-5.35, 1.03, 12.04], [-7.14, 2.06, 12.95], [-7.14, -0.0, 14.18], [-5.35, 1.03, 15.42], [-7.14, 2.06, 16.33], [-5.35, 1.03, 17.47], [-7.14, 2.06, 18.38], [-7.14, -0.0, 19.61], [-5.35, 1.03, 20.85], [-7.14, 2.06, 21.75], [-5.35, 1.03, 22.9], [-7.14, 2.06, 23.8], [-7.14, -0.0, 25.04], [-5.35, 1.03, 26.27], [-7.14, 2.06, 27.18], [-5.36, 1.11, 28.28], [-7.14, 2.06, 29.2], [-7.12, 0.01, 30.36], [-5.36, 0.89, 31.53], [-7.8, 2.23, 32.56], [-1.78, 1.03, 6.7], [-3.57, 2.06, 7.57], [-3.56, 0.0, 8.82], [-1.78, 1.03, 10.04], [-3.57, 2.06, 10.96], [-1.78, 1.03, 12.04], [-3.57, 2.06, 12.95], [-3.57, -0.0, 14.18], [-1.78, 1.03, 15.42], [-3.57, 2.06, 16.33], [-1.78, 1.03, 17.47], [-3.57, 2.06, 18.38], [-3.57, -0.0, 19.61], [-1.78, 1.03, 20.85], [-3.57, 2.06, 21.75], [-1.78, 1.03, 22.9], [-3.57, 2.06, 23.8], [-3.57, -0.0, 25.04], [-1.78, 1.03, 26.27], [-3.57, 2.06, 27.18], [-1.8, 1.04, 28.24], [-3.58, 2.06, 29.2], [-3.59, 0.02, 30.35], [-1.69, 0.99, 31.62], [-2.93, 2.23, 32.56], [-3.56, 4.12, 6.7], [-5.35, -1.03, 7.57], [-5.35, 3.1, 8.82], [-3.57, 4.12, 10.04], [-5.35, -1.03, 10.96], [-3.57, 4.12, 12.04], [-5.35, -1.03, 12.95], [-5.35, 3.09, 14.18], [-3.57, 4.12, 15.42], [-5.35, -1.03, 16.33], [-3.57, 4.12, 17.47], [-5.35, -1.03, 18.38], [-5.35, 3.09, 19.61], [-3.57, 4.12, 20.85], [-5.35, -1.03, 21.75], [-3.57, 4.12, 22.9], [-5.35, -1.03, 23.8], [-5.35, 3.09, 25.04], [-3.57, 4.12, 26.27], [-5.35, -1.03, 27.18], [-3.64, 4.08, 28.29], [-5.36, -1.06, 29.21], [-5.36, 3.06, 30.62], [-3.59, 4.09, 31.78], [-5.35, -0.89, 32.48], [-7.13, -2.06, 6.7], [-8.92, -1.03, 7.57], [-8.92, -3.09, 8.82], [-7.13, -2.06, 10.04], [-0.0, 2.06, 10.96], [-7.14, -2.06, 12.04], [-0.0, 2.06, 12.95], [0.0, 0.0, 14.18], [-7.14, -2.06, 15.42], [-0.0, 2.06, 16.33], [-7.14, -2.06, 17.47], [-0.0, 2.06, 18.38], [0.0, 0.0, 19.61], [-7.14, -2.06, 20.85], [-0.0, 2.06, 21.75], [-7.14, -2.06, 22.9], [-0.0, 2.06, 23.8], [0.0, 0.0, 25.04], [-7.14, -2.06, 26.27], [-0.0, 2.06, 27.18], [-7.07, -2.1, 28.29], [-0.0, 2.07, 29.16], [-0.03, 0.02, 30.34], [-7.12, -2.09, 31.78], [-8.68, -0.91, 32.47], [-8.92, 1.03, 6.7], [-1.78, 5.15, 7.57], [-1.78, 3.1, 8.82], [-8.92, 1.03, 10.04], [-1.78, 5.15, 10.96], [-0.0, 4.12, 12.04], [-1.78, 5.15, 12.95], [-1.78, 3.09, 14.18], [-0.0, 4.12, 15.42], [-1.78, 5.15, 16.33], [-0.0, 4.12, 17.47], [-1.78, 5.15, 18.38], [-1.78, 3.09, 19.61], [-0.0, 4.12, 20.85], [-1.78, 5.15, 21.75], [-0.0, 4.12, 22.9], [-1.78, 5.15, 23.8], [-1.78, 3.09, 25.04], [-0.0, 4.12, 26.27], [-1.78, 5.15, 27.18], [-8.91, 1.03, 28.25], [-1.79, 5.15, 29.16], [-1.76, 3.12, 30.36], [-0.11, 4.08, 31.62], [-2.04, 5.28, 32.47], [-3.87, 0.79, 50.87], [-5.35, 2.33, 50.9], [-5.35, 2.33, 48.81], [-3.87, 0.79, 48.8], [-6.84, -2.3, 46.75], [-5.35, 2.33, 46.73], [-5.35, 2.33, 44.67], [-3.86, 3.88, 44.67], [-3.86, 0.79, 42.61], [-5.35, 2.33, 42.61], [-5.35, 2.33, 40.54], [-6.84, 0.79, 40.54], [-3.86, 0.79, 38.47], [-5.35, 2.34, 38.48], [-5.35, 2.37, 36.41], [-3.87, 0.78, 36.43], [-3.93, 0.78, 34.41], [-5.35, 2.33, 34.38], [-3.87, 3.88, 50.87], [-5.35, -0.76, 50.9], [-5.35, -0.76, 48.81], [-3.87, 3.88, 48.8], [-6.84, 0.79, 46.75], [-5.35, -0.76, 46.73], [-5.35, -0.76, 44.67], [-3.86, 0.79, 44.67], [-3.86, 3.88, 42.61], [-5.35, -0.76, 42.61], [-5.35, -0.76, 40.54], [-6.84, -2.3, 40.54], [-3.86, 3.88, 38.47], [-5.35, -0.76, 38.48], [-5.35, -0.79, 36.42], [-3.86, 3.89, 36.41], [-3.87, 3.89, 34.24], [-5.35, -0.75, 34.35], [-6.84, 0.79, 50.87], [-8.33, 2.33, 50.9], [-8.33, 2.33, 48.81], [-6.84, 0.79, 48.8], [-0.89, 0.79, 46.75], [-8.33, 2.33, 46.73], [-8.32, 2.33, 44.67], [-6.84, -2.3, 44.67], [-6.84, 0.79, 42.61], [-8.32, 2.33, 42.61], [-8.32, 2.33, 40.54], [-0.89, 3.88, 40.54], [-6.84, 0.79, 38.47], [-8.33, 2.33, 38.47], [-8.31, 2.35, 36.4], [-6.84, 0.78, 36.43], [-6.78, 0.78, 34.41], [-8.28, 2.32, 34.35], [-6.84, -2.3, 50.87], [-8.33, -0.76, 50.9], [-8.33, -0.76, 48.81], [-6.84, -2.3, 48.8], [-0.89, 3.88, 46.75], [-8.33, -0.76, 46.73], [-8.32, -0.76, 44.67], [-6.84, 0.79, 44.67], [-6.84, -2.3, 42.61], [-8.32, -0.76, 42.61], [-8.32, -0.76, 40.54], [-0.89, 0.79, 40.54], [-6.84, -2.3, 38.47], [-8.33, -0.76, 38.48], [-8.33, -0.77, 36.4], [-6.85, -2.29, 36.41], [-6.84, -2.29, 34.24], [-8.37, -0.76, 34.34], [-0.89, 3.88, 50.87], [-2.38, -0.76, 50.9], [-2.38, -0.76, 48.81], [-0.89, 3.88, 48.8], [-3.87, 0.79, 46.75], [-2.38, -0.76, 46.73], [-2.38, -0.76, 44.67], [-0.89, 0.79, 44.67], [-0.89, 3.88, 42.61], [-2.38, -0.76, 42.61], [-2.38, -0.76, 40.54], [-3.86, 3.88, 40.54], [-0.88, 3.88, 38.47], [-2.37, -0.76, 38.48], [-2.37, -0.78, 36.4], [-0.88, 3.88, 36.4], [-0.83, 3.88, 34.32], [-2.34, -0.76, 34.34], [-0.89, 0.79, 50.87], [-2.38, 2.33, 50.9], [-2.38, 2.33, 48.81], [-0.89, 0.79, 48.8], [-3.87, 3.88, 46.75], [-2.38, 2.33, 46.73], [-2.38, 2.33, 44.67], [-0.89, 3.88, 44.67], [-0.89, 0.79, 42.61], [-2.38, 2.33, 42.61], [-2.38, 2.33, 40.54], [-3.86, 0.79, 40.54], [-0.89, 0.79, 38.47], [-2.38, 2.33, 38.47], [-2.39, 2.35, 36.4], [-0.9, 0.79, 36.41], [-0.95, 0.79, 34.33], [-2.42, 2.32, 34.35]], "relaxed_positions_A": [[-5.35, 1.03, 6.7], [-7.14, 2.06, 7.57], [-7.13, 0.0, 8.82], [-5.35, 1.03, 10.04], [-7.14, 2.06, 10.96], [-5.35, 1.03, 12.04], [-7.14, 2.06, 12.95], [-7.14, 0.0, 14.18], [-5.35, 1.03, 15.42], [-7.14, 2.06, 16.33], [-5.35, 1.03, 17.47], [-7.14, 2.06, 18.38], [-7.14, 0.0, 19.61], [-5.35, 1.03, 20.85], [-7.14, 2.06, 21.75], [-5.35, 1.03, 22.9], [-7.14, 2.06, 23.8], [-7.14, 0.0, 25.04], [-5.35, 1.03, 26.27], [-7.14, 2.06, 27.18], [-5.35, 1.11, 28.32], [-7.13, 2.06, 29.23], [-7.12, 0.01, 30.41], [-5.35, 0.88, 31.59], [-7.8, 2.25, 32.64], [-1.78, 1.03, 6.7], [-3.57, 2.06, 7.57], [-3.56, 0.0, 8.82], [-1.78, 1.03, 10.04], [-3.57, 2.06, 10.96], [-1.78, 1.03, 12.04], [-3.57, 2.06, 12.95], [-3.57, 0.0, 14.18], [-1.78, 1.03, 15.42], [-3.57, 2.06, 16.33], [-1.78, 1.03, 17.47], [-3.57, 2.06, 18.38], [-3.57, 0.0, 19.61], [-1.78, 1.03, 20.85], [-3.57, 2.06, 21.75], [-1.78, 1.03, 22.9], [-3.57, 2.06, 23.8], [-3.57, 0.0, 25.04], [-1.78, 1.03, 26.27], [-3.57, 2.06, 27.18], [-1.8, 1.03, 28.28], [-3.58, 2.06, 29.23], [-3.59, 0.01, 30.41], [-1.69, 1.0, 31.66], [-2.91, 2.25, 32.64], [-3.56, 4.12, 6.7], [-5.35, -1.03, 7.57], [-5.35, 3.1, 8.82], [-3.57, 4.12, 10.04], [-5.35, -1.03, 10.96], [-3.57, 4.12, 12.04], [-5.35, -1.03, 12.95], [-5.35, 3.09, 14.18], [-3.57, 4.12, 15.42], [-5.35, -1.03, 16.33], [-3.57, 4.12, 17.47], [-5.35, -1.03, 18.38], [-5.35, 3.09, 19.61], [-3.57, 4.12, 20.85], [-5.35, -1.03, 21.75], [-3.57, 4.12, 22.9], [-5.35, -1.03, 23.8], [-5.35, 3.09, 25.04], [-3.57, 4.12, 26.27], [-5.35, -1.03, 27.18], [-3.65, 4.08, 28.33], [-5.35, -1.07, 29.25], [-5.35, 3.05, 30.68], [-3.58, 4.1, 31.82], [-5.35, -0.9, 32.56], [-7.13, -2.06, 6.7], [-8.92, -1.03, 7.57], [-8.92, -3.09, 8.82], [-7.13, -2.06, 10.04], [-0.0, 2.06, 10.96], [-7.14, -2.06, 12.04], [0.0, 2.06, 12.95], [0.0, 0.0, 14.18], [-7.14, -2.06, 15.42], [0.0, 2.06, 16.33], [-7.14, -2.06, 17.47], [0.0, 2.06, 18.38], [0.0, 0.0, 19.61], [-7.14, -2.06, 20.85], [0.0, 2.06, 21.75], [-7.14, -2.06, 22.9], [0.0, 2.06, 23.8], [0.0, 0.0, 25.04], [-7.14, -2.06, 26.27], [0.0, 2.06, 27.18], [-7.06, -2.1, 28.33], [-0.0, 2.07, 29.19], [-0.02, 0.02, 30.39], [-7.13, -2.09, 31.82], [-8.68, -0.91, 32.55], [-8.92, 1.03, 6.7], [-1.78, 5.15, 7.57], [-1.78, 3.1, 8.82], [-8.92, 1.03, 10.04], [-1.78, 5.15, 10.96], [0.0, 4.12, 12.04], [-1.78, 5.15, 12.95], [-1.78, 3.09, 14.18], [0.0, 4.12, 15.42], [-1.78, 5.15, 16.33], [0.0, 4.12, 17.47], [-1.78, 5.15, 18.38], [-1.78, 3.09, 19.61], [0.0, 4.12, 20.85], [-1.78, 5.15, 21.75], [0.0, 4.12, 22.9], [-1.78, 5.15, 23.8], [-1.78, 3.09, 25.04], [0.0, 4.12, 26.27], [-1.78, 5.15, 27.18], [-8.91, 1.03, 28.28], [-1.78, 5.16, 29.19], [-1.76, 3.11, 30.39], [-0.09, 4.09, 31.66], [-2.02, 5.28, 32.55], [-3.87, 0.79, 50.99], [-5.36, 2.34, 51.01], [-5.35, 2.34, 48.93], [-3.87, 0.79, 48.91], [-6.84, -2.3, 46.86], [-5.36, 2.34, 46.84], [-5.35, 2.34, 44.79], [-3.87, 3.88, 44.79], [-3.87, 0.79, 42.72], [-5.35, 2.34, 42.72], [-5.35, 2.34, 40.65], [-6.84, 0.79, 40.65], [-3.87, 0.79, 38.58], [-5.35, 2.34, 38.58], [-5.35, 2.37, 36.51], [-3.87, 0.78, 36.52], [-3.93, 0.79, 34.5], [-5.35, 2.34, 34.48], [-3.87, 3.88, 50.99], [-5.36, -0.76, 51.01], [-5.35, -0.75, 48.93], [-3.87, 3.88, 48.91], [-6.84, 0.79, 46.86], [-5.36, -0.76, 46.84], [-5.35, -0.76, 44.79], [-3.87, 0.79, 44.79], [-3.87, 3.88, 42.72], [-5.35, -0.76, 42.72], [-5.35, -0.76, 40.65], [-6.84, -2.3, 40.65], [-3.86, 3.88, 38.58], [-5.35, -0.76, 38.59], [-5.35, -0.78, 36.52], [-3.86, 3.89, 36.5], [-3.87, 3.9, 34.35], [-5.35, -0.75, 34.44], [-6.84, 0.79, 50.99], [-8.33, 2.34, 51.01], [-8.33, 2.34, 48.93], [-6.84, 0.79, 48.91], [-0.89, 0.79, 46.86], [-8.33, 2.34, 46.84], [-8.33, 2.34, 44.79], [-6.84, -2.3, 44.79], [-6.84, 0.79, 42.72], [-8.33, 2.34, 42.72], [-8.33, 2.34, 40.65], [-0.89, 3.88, 40.65], [-6.84, 0.79, 38.58], [-8.33, 2.34, 38.58], [-8.32, 2.35, 36.5], [-6.84, 0.78, 36.52], [-6.78, 0.79, 34.5], [-8.29, 2.33, 34.43], [-6.84, -2.3, 50.99], [-8.33, -0.76, 51.01], [-8.33, -0.75, 48.93], [-6.84, -2.3, 48.91], [-0.89, 3.88, 46.86], [-8.33, -0.76, 46.84], [-8.33, -0.76, 44.79], [-6.84, 0.79, 44.79], [-6.84, -2.3, 42.72], [-8.33, -0.76, 42.72], [-8.33, -0.76, 40.65], [-0.89, 0.79, 40.65], [-6.84, -2.3, 38.58], [-8.33, -0.76, 38.58], [-8.33, -0.77, 36.5], [-6.85, -2.29, 36.5], [-6.84, -2.29, 34.35], [-8.37, -0.76, 34.43], [-0.89, 3.88, 50.99], [-2.38, -0.76, 51.01], [-2.38, -0.75, 48.93], [-0.89, 3.88, 48.91], [-3.87, 0.79, 46.86], [-2.38, -0.76, 46.84], [-2.38, -0.76, 44.79], [-0.89, 0.79, 44.79], [-0.89, 3.88, 42.72], [-2.38, -0.76, 42.72], [-2.38, -0.76, 40.65], [-3.87, 3.88, 40.65], [-0.89, 3.88, 38.57], [-2.38, -0.76, 38.58], [-2.38, -0.77, 36.5], [-0.89, 3.88, 36.5], [-0.84, 3.88, 34.44], [-2.34, -0.76, 34.43], [-0.89, 0.79, 50.99], [-2.38, 2.34, 51.01], [-2.38, 2.34, 48.93], [-0.89, 0.79, 48.91], [-3.87, 3.88, 46.86], [-2.38, 2.34, 46.84], [-2.38, 2.34, 44.79], [-0.89, 3.88, 44.79], [-0.89, 0.79, 42.72], [-2.38, 2.34, 42.72], [-2.38, 2.34, 40.65], [-3.87, 0.79, 40.65], [-0.9, 0.79, 38.57], [-2.38, 2.34, 38.58], [-2.39, 2.35, 36.5], [-0.9, 0.79, 36.5], [-0.95, 0.79, 34.44], [-2.42, 2.33, 34.43]], "largest_force_eV_per_A": 0.078}, "run_times": ["structure search with the learned potential PET-MAD and D3 (233 atoms): 311 s on 16 vCPUs (Intel Xeon).", "r²SCAN+rVV10 potentials and edges of a bulk crystal in our DFT code (5 atoms): 5 s on 16 vCPUs (Intel Xeon).", "HSE06 band edges of a bulk crystal in our DFT code (5 atoms): 19 s on 16 vCPUs (AMD EPYC).", "r²SCAN+rVV10 potentials and edges of a bulk crystal in our DFT code (2 atoms): 6 s on 16 vCPUs (Intel Xeon).", "HSE06 band edges of a bulk crystal in our DFT code (2 atoms): 4 s on 16 vCPUs (AMD EPYC).", "r²SCAN+rVV10 relaxation of a slab in our DFT code, 3 runs (125 to 233 atoms): 1,260 to 14,574 s each on 16 vCPUs (Intel Xeon).", "r²SCAN+rVV10 single point of a slab in our DFT code, 2 runs (125 to 233 atoms): 1,534 to 8,337 s each on 16 vCPUs (Intel Xeon).", "r²SCAN+rVV10 relaxation of a slab in our DFT code (108 atoms): 128 s on 16 vCPUs (Intel Xeon).", "r²SCAN+rVV10 single point of a slab in our DFT code (108 atoms): 83 s on 16 vCPUs (Intel Xeon)."]}